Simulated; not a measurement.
{"series": "Wet etching by F⁻, with 3 further water molecules: M(OH)F(H₂O)–OM(OH)₂(H₂O)", "what_changes": "the element M", "about": "These values are gathered from the members' own records, and the series may have further members that aren't given here. A pair of members is compared in the methods that have both. The methods disagree on it if two put it in opposite orders, each by more than any stated margin, and it's otherwise too close to tell if one is within that margin. Signs are counted likewise. A percentage is null where the mean size is within the margin. Agreement between methods doesn't show that they're right.", "quantities": [{"quantity": "the free-energy barrier at 25 °C, in kJ/mol, as the largest rise from the separate reactants, their complex or an intermediate", "methods_and_checks": ["Each cluster is a free molecule, whose name gives the bond that breaks after a dash, or as atoms 1 and 2 of its SMILES, and one step's rate isn't a film's etch rate. The functionals' values are def2-TZVPD single points by PySCF 2.15.1, in SMD water unless another continuum is named, on B3LYP-D4's structures, which a learned potential proposed, and with B3LYP-D4's vibrations. Any CCSD(T) is Psi4 1.11's DLPNO, with MP2's correction to the basis limit and ωB97M-V's solvation. The separate reactants are the cluster alone, and the etchant with its waters, each at 1 mol/L but for water, which is pure. Every method's barrier is along the path whose top is the lowest found by ωB97M-V, though it may start from a minimum beside that path, and every method's highest free energy is on that same path, which needn't be the lowest by the other methods. These calculations missed their check against measurements. ωB97M-V's barriers are 13 kJ/mol (17%) off on average for molecules in water, and order 49 of 53 clearly different pairs rightly, but its differences are about as far off as the measured ones are large. Against films' etch rates it's 27 kJ/mol (30%) off for Si, Ge and their compounds, and 44 (54%) too low for metals' oxides. It orders only 24 of 35 clear pairs of films rightly, and wrongly makes nitride faster than silica in dilute HF, and Ge slower than Si in H₂O₂.", "A metal starts with at most four neighbours here, fewer than it has in many solids, and so may react far more easily than its film. Its levels include its uptake of water, which is taken to be fast, so they aren't like for like with a nonmetal's. It can take up only the case's own few waters, which it shares with any second metal, so it may still have too few."], "members": [{"member": "Al(OH)F(H₂O)–OAl(OH)₂(H₂O)", "note": "Binding first. The cluster's form has OH(Al) and OH(Al)(Al) in place of the named form's O(Al)(Al) and OH₂(Al), since none was found that is clearly lower by ωB97M-V.", "ωB97M-V": 27.7, "PBE0-D3(BJ)": 28.2, "r²SCAN-D4": 26.7, "LC-ωPBE-D3(BJ)": 25.6, "ωB97M-V in C-PCM": 22.9}, {"member": "Ga(OH)F(H₂O)–OGa(OH)₂(H₂O)", "note": "Binding first. The cluster's form has OH(Ga) and OH(Ga)(Ga) in place of the named form's O(Ga)(Ga) and OH₂(Ga), since none was found that is clearly lower by ωB97M-V.", "ωB97M-V": 27.1, "PBE0-D3(BJ)": 19.8, "r²SCAN-D4": 23.8, "LC-ωPBE-D3(BJ)": 24.9, "ωB97M-V in C-PCM": 19.2}, {"member": "In(OH)F(H₂O)–OIn(OH)₂(H₂O)", "note": "Binding first. The cluster's form has OH(In) and OH(In)(In) in place of the named form's O(In)(In) and OH₂(In), since none was found that is clearly lower by ωB97M-V.", "ωB97M-V": 36.6, "PBE0-D3(BJ)": 30.3, "r²SCAN-D4": 35.4, "LC-ωPBE-D3(BJ)": 33.8, "ωB97M-V in C-PCM": 40.4}, {"member": "Sc(OH)F(H₂O)–OSc(OH)₂(H₂O)", "note": "Binding first. The cluster's form has OH(Sc) and OH(Sc)(Sc) in place of the named form's O(Sc)(Sc) and OH₂(Sc), since none was found that is clearly lower by ωB97M-V.", "ωB97M-V": 41.4, "PBE0-D3(BJ)": 42.7, "ωB97M-V in C-PCM": 44.9}, {"member": "Y(OH)F(H₂O)–OY(OH)₂(H₂O)", "note": "Binding first. The cluster's form has OH(Y) and OH(Y)(Y) in place of the named form's O(Y)(Y) and OH₂(Y), since none was found that is clearly lower by ωB97M-V. Its record lists a doubt.", "ωB97M-V": 34.1, "PBE0-D3(BJ)": 32.1, "r²SCAN-D4": 31.5, "LC-ωPBE-D3(BJ)": 31.5, "ωB97M-V in C-PCM": 47.8}]}, {"quantity": "the path's highest free energy above the separate reactants at 25 °C, in kJ/mol", "methods_and_checks": ["Each cluster is a free molecule, whose name gives the bond that breaks after a dash, or as atoms 1 and 2 of its SMILES, and one step's rate isn't a film's etch rate. The functionals' values are def2-TZVPD single points by PySCF 2.15.1, in SMD water unless another continuum is named, on B3LYP-D4's structures, which a learned potential proposed, and with B3LYP-D4's vibrations. Any CCSD(T) is Psi4 1.11's DLPNO, with MP2's correction to the basis limit and ωB97M-V's solvation. The separate reactants are the cluster alone, and the etchant with its waters, each at 1 mol/L but for water, which is pure. Every method's barrier is along the path whose top is the lowest found by ωB97M-V, though it may start from a minimum beside that path, and every method's highest free energy is on that same path, which needn't be the lowest by the other methods. These calculations missed their check against measurements. ωB97M-V's barriers are 13 kJ/mol (17%) off on average for molecules in water, and order 49 of 53 clearly different pairs rightly, but its differences are about as far off as the measured ones are large. Against films' etch rates it's 27 kJ/mol (30%) off for Si, Ge and their compounds, and 44 (54%) too low for metals' oxides. It orders only 24 of 35 clear pairs of films rightly, and wrongly makes nitride faster than silica in dilute HF, and Ge slower than Si in H₂O₂.", "A metal starts with at most four neighbours here, fewer than it has in many solids, and so may react far more easily than its film. Its levels include its uptake of water, which is taken to be fast, so they aren't like for like with a nonmetal's. It can take up only the case's own few waters, which it shares with any second metal, so it may still have too few."], "members": [{"member": "Al(OH)F(H₂O)–OAl(OH)₂(H₂O)", "ωB97M-V": 4.1, "PBE0-D3(BJ)": 3.5, "r²SCAN-D4": -5.9, "LC-ωPBE-D3(BJ)": 10.3, "ωB97M-V in C-PCM": -16.6}, {"member": "Ga(OH)F(H₂O)–OGa(OH)₂(H₂O)", "ωB97M-V": 5.3, "PBE0-D3(BJ)": 4.6, "r²SCAN-D4": -7.5, "LC-ωPBE-D3(BJ)": 15.7, "ωB97M-V in C-PCM": -16.3}, {"member": "In(OH)F(H₂O)–OIn(OH)₂(H₂O)", "ωB97M-V": -15.9, "PBE0-D3(BJ)": -6.6, "r²SCAN-D4": -29.7, "LC-ωPBE-D3(BJ)": -6.7, "ωB97M-V in C-PCM": -55.7}, {"member": "Sc(OH)F(H₂O)–OSc(OH)₂(H₂O)", "ωB97M-V": -36.4, "PBE0-D3(BJ)": -9.9, "r²SCAN-D4": -36.4, "LC-ωPBE-D3(BJ)": -17.3, "ωB97M-V in C-PCM": -70.8}, {"member": "Y(OH)F(H₂O)–OY(OH)₂(H₂O)", "ωB97M-V": -38.8, "PBE0-D3(BJ)": -18.5, "r²SCAN-D4": -42.8, "LC-ωPBE-D3(BJ)": -23.6, "ωB97M-V in C-PCM": -98.3}], "agreement": {"margin": 4.0, "all methods": {"on_each_member's_sign": {"agree": 3, "disagree": 2}, "on_each_pair's_order": {"agree": 7, "disagree": 0, "too_close_to_tell": 3}}, "PBE0-D3(BJ) against ωB97M-V": {"on_each_member's_sign": {"agree": 4, "disagree": 0, "too_close_to_tell": 1}, "on_each_pair's_order": {"agree": 7, "disagree": 0, "too_close_to_tell": 3}, "mean_difference": 11.0, "mean_absolute_difference_as_percent_of_the_mean_size": 57.1, "mean_absolute_difference_in_changes_between_members_as_percent_of_their_mean_size": 58.5}, "r²SCAN-D4 against ωB97M-V": {"on_each_member's_sign": {"agree": 3, "disagree": 2}, "on_each_pair's_order": {"agree": 8, "disagree": 0, "too_close_to_tell": 2}, "mean_difference": -8.12, "mean_absolute_difference_as_percent_of_the_mean_size": 40.4, "mean_absolute_difference_in_changes_between_members_as_percent_of_their_mean_size": 28.3}, "LC-ωPBE-D3(BJ) against ωB97M-V": {"on_each_member's_sign": {"agree": 5, "disagree": 0}, "on_each_pair's_order": {"agree": 8, "disagree": 0, "too_close_to_tell": 2}, "mean_difference": 12.0, "mean_absolute_difference_as_percent_of_the_mean_size": 59.8, "mean_absolute_difference_in_changes_between_members_as_percent_of_their_mean_size": 24.7}, "ωB97M-V in C-PCM against ωB97M-V": {"on_each_member's_sign": {"agree": 3, "disagree": 2}, "on_each_pair's_order": {"agree": 8, "disagree": 0, "too_close_to_tell": 2}, "mean_difference": -35.2, "mean_absolute_difference_as_percent_of_the_mean_size": 175.1, "mean_absolute_difference_in_changes_between_members_as_percent_of_their_mean_size": 74.4}}}]}